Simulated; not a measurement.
{"series": "Pairs of Se on a site of Si with a defect on a site of Si in silicon, at the charge +2", "what_changes": "the partner", "about": "These values are gathered from the members' own records, and the series may have further members that aren't given here. A pair of members is compared in the methods that have both. The methods disagree on it if two put it in opposite orders, each by more than any stated margin, and it's otherwise too close to tell if one is within that margin. Signs are counted likewise. A percentage is null where the mean size is within the margin. Agreement between methods doesn't show that they're right.", "quantities": [{"quantity": "the relaxation volume with the Fermi level tied to the conduction band's edge, in Å³", "methods_and_checks": ["Plane-wave PAW DFT, from supercells' stresses, with each method on its own lattice. Against measurements, and as a share of their mean size, HSE06 missed the volumes of 12 dopants in Si, Ge, GaAs and diamond by 20% on average, the pressure shifts of 16 levels in Si, Ge, GaAs and InP by 19%, and the traceless dipoles of 6 defects in Si and diamond by 26%, with every clear sign right. Most of those levels' shifts are largely the band's own. No other host was checked, and so no oxide or nitride."], "members": [{"member": "Pt on a site of Si", "HSE06": -3.1, "DD-r²SCAN": -2.7, "r²SCAN": -2.5}, {"member": "S on a site of Si", "HSE06": 0.5, "DD-r²SCAN": 0.8, "r²SCAN": 0.9}, {"member": "Sb on a site of Si", "note": "In the search this pair lay above its separated parts at every Fermi level, so it isn't bound, and would last only while they can't move.", "HSE06": 12.3, "DD-r²SCAN": 12.9, "r²SCAN": 13.0}, {"member": "Se on a site of Si", "HSE06": 6.1, "DD-r²SCAN": 6.4, "r²SCAN": 6.5}, {"member": "Sn on a site of Si", "HSE06": 11.1, "DD-r²SCAN": 11.4, "r²SCAN": 11.6}, {"member": "Te on a site of Si", "HSE06": 12.5, "DD-r²SCAN": 13.2, "r²SCAN": 13.4}], "agreement": {"margin": 0.7, "all methods": {"on_each_member's_sign": {"agree": 5, "disagree": 0, "too_close_to_tell": 1}, "on_each_pair's_order": {"agree": 14, "disagree": 0, "too_close_to_tell": 1}}, "DD-r²SCAN against HSE06": {"on_each_member's_sign": {"agree": 5, "disagree": 0, "too_close_to_tell": 1}, "on_each_pair's_order": {"agree": 14, "disagree": 0, "too_close_to_tell": 1}, "mean_difference": 0.433, "mean_absolute_difference_as_percent_of_the_mean_size": 5.7, "mean_absolute_difference_in_changes_between_members_as_percent_of_their_mean_size": 2.5}, "r²SCAN against HSE06": {"on_each_member's_sign": {"agree": 5, "disagree": 0, "too_close_to_tell": 1}, "on_each_pair's_order": {"agree": 14, "disagree": 0, "too_close_to_tell": 1}, "mean_difference": 0.583, "mean_absolute_difference_as_percent_of_the_mean_size": 7.7, "mean_absolute_difference_in_changes_between_members_as_percent_of_their_mean_size": 3.0}}}]}